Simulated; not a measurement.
{"series": "Ordered monolayers: R = butyl; R–SO₃H → RSO₃* + ½ H₂", "what_changes": "the face", "about": "These values are gathered from the members' own records, and the series may have further members that aren't given here. A pair of members is compared in the methods that have both. The methods disagree on it if two put it in opposite orders, each by more than any stated margin, and it's otherwise too close to tell if one is within that margin. Signs are counted likewise. A percentage is null where the mean size is within the margin. Agreement between methods doesn't show that they're right.", "quantities": [{"quantity": "the energy of the equation, per molecule, in eV"}, {"quantity": "the change of work function, in eV", "methods_and_checks": ["Plane-wave PAW DFT in VASP 6.6.1, at 0 K with no vibrations. rev-vdW-DF2 relaxed the structures, and r²SCAN+rVV10, optB88-vdW and BEEF-vdW are single points on those. Each member's value is that of its density nearest to close packing, of up to three, leaving out any so crowded that a sparser layer is over 0.1 eV lower per molecule and lower even per area, and if possible any with an unbound molecule. Its note gives that density, which also moves its values. These calculations missed our marks against measured monolayers, as their changes of work function are off by 69 to 87%, mostly too negative, and their energies are unchecked. A second, harder search of 55 random layers found a packing over 0.1 eV lower for 3 of them, by up to 0.3 eV (16%). It moved their changes of work function, which depend strongly on the packing, by about 0.14 eV (12%) on average, and by up to 1.6 eV."], "members": [{"member": "bare Ag(111)", "note": "At 4.63 molecules per nm².", "rev-vdW-DF2": -1.16, "r²SCAN+rVV10": -1.09, "optB88-vdW": -1.13, "BEEF-vdW": -0.9}, {"member": "bare Al(111)", "note": "At 4.84 molecules per nm². This slab is thin: in single points with six more planes, three layers bound 0.05 to 0.14 eV (3 to 4%) more weakly, and their changes of work function were up to 0.1 eV (8%) more negative.", "rev-vdW-DF2": -1.99, "r²SCAN+rVV10": -2.1, "optB88-vdW": -1.95, "BEEF-vdW": -1.89}, {"member": "bare Au(111)", "note": "At 4.58 molecules per nm².", "rev-vdW-DF2": -1.65, "r²SCAN+rVV10": -1.5, "optB88-vdW": -1.59, "BEEF-vdW": -1.37}, {"member": "bare Co(0001)", "note": "At 4.76 molecules per nm².", "rev-vdW-DF2": -0.8, "r²SCAN+rVV10": -0.78, "optB88-vdW": -0.74, "BEEF-vdW": -0.59}, {"member": "bare Cu(100)", "note": "At 4.51 molecules per nm².", "rev-vdW-DF2": -1.21, "r²SCAN+rVV10": -1.23, "optB88-vdW": -1.16, "BEEF-vdW": -1.01}, {"member": "bare Cu(111)", "note": "At 4.55 molecules per nm².", "rev-vdW-DF2": -0.17, "r²SCAN+rVV10": -0.18, "optB88-vdW": -0.09, "BEEF-vdW": 0.02}, {"member": "bare Ir(111)", "note": "At 4.49 molecules per nm². ", "rev-vdW-DF2": -1.7, "r²SCAN+rVV10": -1.64, "optB88-vdW": -1.64, "BEEF-vdW": -1.5}, {"member": "bare Mo(110)", "note": "At 4.77 molecules per nm². ", "rev-vdW-DF2": -3.09, "r²SCAN+rVV10": -3.18, "optB88-vdW": -3.06, "BEEF-vdW": -2.91}, {"member": "bare Ni(111)", "note": "At 4.81 molecules per nm².", "rev-vdW-DF2": -0.66, "r²SCAN+rVV10": -0.51, "optB88-vdW": -0.61, "BEEF-vdW": -0.46}, {"member": "bare NiAl(110)", "note": "At 4.33 molecules per nm².", "rev-vdW-DF2": -1.4, "r²SCAN+rVV10": -1.48, "optB88-vdW": -1.37, "BEEF-vdW": -1.31}, {"member": "bare Pt(111)", "note": "At 4.28 molecules per nm². One of the face's Pt has moved by 1.0 Å under the layer, and the values include that change of the face.", "rev-vdW-DF2": -1.38, "r²SCAN+rVV10": -1.31, "optB88-vdW": -1.31, "BEEF-vdW": -1.17}, {"member": "bare Rh(111)", "note": "At 4.60 molecules per nm².", "rev-vdW-DF2": -1.39, "r²SCAN+rVV10": -1.28, "optB88-vdW": -1.33, "BEEF-vdW": -1.15}, {"member": "bare Ru(0001)", "note": "At 4.54 molecules per nm².", "rev-vdW-DF2": -3.07, "r²SCAN+rVV10": -3.05, "optB88-vdW": -3.01, "BEEF-vdW": -2.83}, {"member": "bare RuAl(110)", "note": "At 3.99 molecules per nm².", "rev-vdW-DF2": -0.66, "r²SCAN+rVV10": -0.58, "optB88-vdW": -0.61, "BEEF-vdW": -0.48}, {"member": "bare Ta(110)", "note": "At 4.35 molecules per nm². ", "rev-vdW-DF2": -3.45, "r²SCAN+rVV10": -3.72, "optB88-vdW": -3.42, "BEEF-vdW": -3.16}, {"member": "bare TiN(100)", "note": "At 4.48 molecules per nm².", "rev-vdW-DF2": 1.03, "r²SCAN+rVV10": 1.21, "optB88-vdW": 1.08, "BEEF-vdW": 1.17}, {"member": "bare W(110)", "note": "At 4.72 molecules per nm². ", "rev-vdW-DF2": -3.46, "r²SCAN+rVV10": -3.58, "optB88-vdW": -3.42, "BEEF-vdW": -3.34}], "agreement": {"margin": 0.3, "all methods": {"on_each_member's_sign": {"agree": 16, "disagree": 0, "too_close_to_tell": 1}, "on_each_pair's_order": {"agree": 113, "disagree": 0, "too_close_to_tell": 23}}, "r²SCAN+rVV10 against rev-vdW-DF2": {"on_each_member's_sign": {"agree": 16, "disagree": 0, "too_close_to_tell": 1}, "on_each_pair's_order": {"agree": 114, "disagree": 0, "too_close_to_tell": 22}, "mean_difference": 0.0124, "mean_absolute_difference_as_percent_of_the_mean_size": 5.7, "mean_absolute_difference_in_changes_between_members_as_percent_of_their_mean_size": 9.9}, "optB88-vdW against rev-vdW-DF2": {"on_each_member's_sign": {"agree": 16, "disagree": 0, "too_close_to_tell": 1}, "on_each_pair's_order": {"agree": 115, "disagree": 0, "too_close_to_tell": 21}, "mean_difference": 0.05, "mean_absolute_difference_as_percent_of_the_mean_size": 3.0, "mean_absolute_difference_in_changes_between_members_as_percent_of_their_mean_size": 1.3}, "BEEF-vdW against rev-vdW-DF2": {"on_each_member's_sign": {"agree": 16, "disagree": 0, "too_close_to_tell": 1}, "on_each_pair's_order": {"agree": 114, "disagree": 0, "too_close_to_tell": 22}, "mean_difference": 0.196, "mean_absolute_difference_as_percent_of_the_mean_size": 11.8, "mean_absolute_difference_in_changes_between_members_as_percent_of_their_mean_size": 4.9}}}]}